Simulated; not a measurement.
{"formula": "Mg3Mo2O8(SeO3)", "space_group": "P-1", "property": "effective masses", "method": {"name": "r²SCAN without spin–orbit coupling or phonons, as the bare bands' conductivity masses, averaged over each edge's carriers at 300 K", "program": "The DFT code and BoltzTraP2 26.3.1"}, "notes": ["A carrier's mass is the harmonic mean over directions.", "The distance to the next band is the least at one k-point, among the states within 0.1 eV of the edge.", "A density-of-states mass gives the effective density of states at 300 K, and can lie under the conductivity mass where a band isn't parabolic.", "Values are capped at 50 mₑ. A heavier mass is only rough, and the interpolation's noise can make it far too light.", "Coordinates of k are in the reciprocal axes of the conventional cell.", "The remaining notes are on the crystal's structure and ground state.", "In a wide-gap oxide of Ti, V, Nb, Ta, Mo or W, the gap in r²SCAN is typically 0 to 15% below the measured edge of absorption, by our tests."], "caution": "Some of these results are doubtful; see the notes after them.", "values": {"electron_mass_mₑ": 7.5, "electron_masses_by_direction_mₑ": {"at 22° from [1−10]": 5.0, "at 13° from [10−1]": 6.8, "at 9° from [110]": 20}, "electron_density_of_states_mass_mₑ": 9.8, "effective_density_of_conduction_states_at_300_K_per_cm3": 7.7e+20, "conduction_bottom_at": "near k = (0.21, −0.19, 0.36)", "distance_to_the_next_conduction_band_eV": 0.05, "hole_mass_mₑ": 21, "hole_masses_by_direction_mₑ": {"at 3° from a": 10, "at 3° from [01−1]": 29, "at 23° from b": "over 50"}, "hole_density_of_states_mass_mₑ": 13, "effective_density_of_valence_states_at_300_K_per_cm3": 1.2e+21, "valence_top_at": "near k = (0, 0.33, 0.11)", "distance_to_the_next_valence_band_eV": 0.01}, "structure": {"cell": {"a": 6.533, "b": 6.549, "c": 10.007, "alpha": 74.41, "beta": 87.04, "gamma": 85.1}, "sites": [["Mg", "2i", 0.0323, 0.2985, 0.1258], ["Mg", "2i", 0.2326, 0.689, 0.6095], ["Mg", "2i", 0.3397, 0.3184, 0.8709], ["Mo", "2i", 0.1081, 0.7058, 0.2354], ["Mo", "2i", 0.2122, 0.2844, 0.4999], ["Se", "2i", 0.4716, 0.8538, 0.8151], ["O", "2i", 0.0152, 0.3669, 0.9088], ["O", "2i", 0.0637, 0.9787, 0.1934], ["O", "2i", 0.0832, 0.3404, 0.3273], ["O", "2i", 0.124, 0.6501, 0.4346], ["O", "2i", 0.2027, 0.0114, 0.557], ["O", "2i", 0.218, 0.354, 0.6723], ["O", "2i", 0.2895, 0.668, 0.8136], ["O", "2i", 0.3399, 0.9962, 0.9086], ["O", "2i", 0.3507, 0.3008, 0.0747], ["O", "2i", 0.3662, 0.6648, 0.1979], ["O", "2i", 0.4654, 0.32, 0.4456]], "relaxed_in": "r²SCAN", "starting_structure": "a guess, made by putting other elements into another crystal's structure, and relaxing or resizing it with learned potentials"}, "ground_state": {"method": "r²SCAN", "program": "dft", "energy_above_hull_meV_per_atom": 5, "magnetic_order": "none"}, "notes_on_the_results": {"notes": ["Holes, whose edge lies at a point near k = (0, 0.33, 0.11): 10.0 mₑ at 3° from a, 29.3 at 3° from [01−1] and 83 at 23° from b, with a harmonic mean of 20.5. Their density-of-states mass, with all bands and valleys, is 13.4 mₑ. At the edge's own wavevector, the next band lies 0.21 eV lower. Among the states within 0.1 eV of the edge, that vertical distance falls to about 0.01 eV.", "HSE06 puts the conduction bottom at zone-boundary point k = (0.5, 0, 0.5), so the electrons' masses may differ from these.", "HSE06 puts the valence top at zone-boundary point k = (0, 0.5, 0.5), so the holes' masses may differ from these."], "on_the_method": {"known_error": "We have no test on bands as narrow as its electrons' and holes', whose masses depend strongly on the functional, and whose real carriers often hop as small polarons."}}, "run_times": {"this_property": ["r²SCAN single point with band energies, 5 runs (34 atoms, 24 k-points): from 13 s (bands at 2 k-points) to 2.1 min (bands at 320 k-points) on 16 vCPUs (AMD EPYC), summing to 4.6 min.", "BoltzTraP2, band interpolation and Boltzmann transport (34 atoms, 10 bands, 330 irreducible k-points): 3 s on 4 vCPUs (AMD EPYC).", "Together these used 73 vCPU-minutes."]}}